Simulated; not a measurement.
{"property": "energy of a planar fault", "host": "CdTe", "host_structure": "zinc-blende", "fault": "antiphase boundary on (1 1 0)", "condition": "10×10²⁰ free holes per cm³", "series": ["The antiphase boundary on (1 1 0) in zinc-blende CdTe, by free carriers"], "definition": "The energy is the excess over the perfect crystal, for each unit of the fault's area. The two elements change places across the boundary, so that as built like atoms bond, as many of each. As it relaxed, its two sides moved 0.4 Å sideways from the ideal structure's. The carriers have a uniform background of opposite charge in place of dopants, in the neutral crystal's lattice. The smearing weakens their binding, and a deep level can draw only on the carriers of this short cell.", "method": "r²SCAN, with plane waves and PAW, in a periodic cell of 52 atoms with no vacuum, and two boundaries in its 60 Å. Its structure was searched for in the unstrained neutral crystal. The learned potential PET-MAD relaxed 4 shaken starts, and 4 in cells doubled in the plane. r²SCAN relaxed the ideal structure, the potential's lowest and a shake of the best, with the atoms and the cell's third vector free. No atom was added or removed. The best was then shaken and relaxed again with the free carriers, so a quite different form that this favours would be missed. The plane waves faded out smoothly about a cutoff of 390 eV, with Gaussian smearing of 0.1 eV, and energies are taken to zero width. It was relaxed on 11×8×1 k-points, and its energy is on 22×16×2. The DFT code's search for lower electronic states ran on each final structure, on the coarser mesh, and included magnetic ones. HSE06, PBEsol and LDA repeated it as single points on r²SCAN's structures, at 300, 300 and 300 eV. The structures were scaled by 0.990 for PBEsol and 0.977 for LDA, which brings the pure host to that functional's own volume. HSE06 took the coarser mesh, and its energies add r²SCAN's change from that to the finer one. There is no spin–orbit coupling, and no vibration or temperature. Neighbours are listed out to 3.46 Å, or to 1.22 times the nearest one's distance if that is more.", "known_errors": "Boundaries of this sort haven't been checked against measurements. Cells half as long again moved 14 faults' energies by 1.2 mJ/m² (0.5%) on average, and at most by 9 (2.5%). A search with about three times the starts changed none of 19 boundaries drawn at random. The effect of strain or of carriers hasn't been checked against measurements.", "fault_energy_mJ_per_m2": {"r2SCAN": 740, "HSE06": 679, "PBEsol": 692, "LDA": 734}, "agreement": "The methods agree on the sign. They span 61, or 9% of their mean size.", "at_the_fault_r2SCAN": {"energy_for_each_cell_of_the_plane_meV": 1403.5, "area_of_that_cell_ang2": 30.41, "on_the_coarser_mesh_mJ_per_m2": 741, "expansion_along_the_normal_ang": 0.058, "nearest_inequivalent_atoms": [{"element": "Cd", "height_ang": -3.61, "neighbours_ang": "1 Te at 2.792, 2 Te at 2.816, 1 Te at 2.994", "bader_charge_e": 0.62, "moment_muB": 0.01}, {"element": "Te", "height_ang": -3.51, "neighbours_ang": "2 Cd at 2.816, 1 Cd at 2.823, 1 Cd at 2.890", "bader_charge_e": -0.56, "moment_muB": 0.07}, {"element": "Te", "height_ang": -1.22, "neighbours_ang": "1 Te at 2.782, 2 Cd at 2.907, 1 Cd at 2.994", "bader_charge_e": -0.27, "moment_muB": 0.07}, {"element": "Cd", "height_ang": -1.07, "neighbours_ang": "1 Cd at 2.754, 1 Te at 2.823, 2 Te at 2.907", "bader_charge_e": 0.42, "moment_muB": 0.15}]}, "perfect_crystal_r2SCAN": {"space_group": "F-43m (216)", "unstrained_cell_to_which_the_indices_refer": {"a_ang": 6.558, "b_ang": 6.558, "c_ang": 6.558, "alpha": 90.0, "beta": 90.0, "gamma": 90.0}, "bulk_modulus_at_fixed_shape_and_sites_GPa": 40, "unstrained_gap_eV": 1.17, "atoms": [{"element": "Cd", "neighbours_ang": "4 Te at 2.839", "bader_charge_e": 0.63}, {"element": "Te", "neighbours_ang": "4 Cd at 2.839", "bader_charge_e": -0.56}]}, "structure_r2SCAN": {"space_group": "Pmma (51)", "cell_ang": [[4.637, 0.0, 0.0], [0.0, 6.558, 0.0], [0.0, 0.0, 60.396]], "atoms_ang": ["Cd 2.319 3.472 1.092", "Te 0.000 5.104 1.103", "Cd 0.000 0.204 3.383", "Te 2.318 1.833 3.432", "Cd 2.319 3.489 5.703", "Te 0.000 5.116 5.735", "Cd -0.001 0.237 7.968", "Te 2.318 1.855 8.089", "Cd 2.320 3.598 10.271", "Te 0.001 5.192 10.373", "Cd -0.004 0.048 12.816", "Te 2.315 1.795 12.661", "Te 2.321 3.120 15.108", "Cd 0.004 4.867 14.953", "Te -0.002 -0.277 17.396", "Cd 2.316 1.317 17.498", "Te 2.318 3.059 19.680", "Cd 0.000 4.677 19.801", "Te -0.001 -0.202 22.034", "Cd 2.318 1.425 22.065", "Te 2.318 3.082 24.337", "Cd 0.000 4.710 24.386", "Te -0.001 -0.190 26.666", "Cd 2.318 1.443 26.677", "Te 2.318 3.088 28.983", "Cd -0.001 4.722 28.983", "Te -0.001 -0.190 31.301", "Cd 2.318 1.443 31.290", "Te 2.318 3.082 33.630", "Cd 0.000 4.710 33.581", "Te -0.001 -0.202 35.933", "Cd 2.318 1.425 35.901", "Te 2.318 3.059 38.287", "Cd 0.000 4.677 38.166", "Te -0.002 -0.277 40.571", "Cd 2.316 1.317 40.469", "Te 2.321 3.120 42.859", "Cd 0.004 4.867 43.014", "Cd -0.004 0.048 45.151", "Te 2.315 1.795 45.306", "Cd 2.320 3.598 47.696", "Te 0.001 5.192 47.594", "Cd -0.001 0.237 49.999", "Te 2.318 1.855 49.878", "Cd 2.319 3.489 52.263", "Te 0.000 5.116 52.232", "Cd 0.000 0.204 54.584", "Te 2.318 1.833 54.535", "Cd 2.319 3.472 56.875", "Te 0.000 5.104 56.864", "Cd 0.000 0.192 59.181", "Te 2.319 1.827 59.181"]}, "notes_on_the_results": {"doubts": ["In HSE06 the DFT code warned of excitonic_instability. That is a numerical caution on a cell with little or no gap, and not a finding.", "This boundary is only metastable. In the neutral, unstrained crystal its r²SCAN energy exceeds that of two free faces on its plane."]}, "run_times": ["r²SCAN relaxation of the perfect crystal, in the DFT code (2 atoms): 9 s on 8 vCPUs (AMD EPYC).", "a search of a boundary's structures on the learned potential PET-MAD (52 atoms): 56 s on 16 vCPUs (AMD EPYC).", "r²SCAN relaxation of a fault, with single points of it and of the perfect crystal, in the DFT code (52 atoms): 870 s on 16 vCPUs (AMD EPYC).", "r²SCAN relaxation of a fault under its strain or carriers, with single points of it and of the perfect crystal, in the DFT code, in which at least one calculation stopped for want of memory (52 atoms): 5,865 s on 32 vCPUs (Intel Xeon).", "HSE06 single points on r²SCAN's structures, in the DFT code (52 atoms): 1,222 s on 32 vCPUs (AMD EPYC).", "PBEsol search for the perfect crystal's volume, in the DFT code (2 atoms): 4 s on 8 vCPUs (AMD EPYC).", "PBEsol single points on r²SCAN's structures, in the DFT code (52 atoms): 792 s on 32 vCPUs (Intel Xeon).", "LDA search for the perfect crystal's volume, in the DFT code (2 atoms): 3 s on 8 vCPUs (AMD EPYC).", "LDA single points on r²SCAN's structures, in the DFT code (52 atoms): 500 s on 32 vCPUs (Intel Xeon)."]}